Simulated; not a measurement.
{"formula": "Na6Ca3P4S16", "space_group": "R3m", "property": "effective masses", "method": {"name": "r²SCAN without spin–orbit coupling or phonons, as the bare bands' conductivity masses, averaged over each edge's carriers at 300 K", "program": "The DFT code and BoltzTraP2 26.3.1", "known_error": "In our tests against HSE06 with spin–orbit coupling, r²SCAN's mean masses were 8% off for the electrons of 12 semiconductors and 13% off for the holes of nine, which were mostly too light."}, "notes": ["A carrier's mass is the harmonic mean over directions.", "The distance to the next band is the least at one k-point, among the states within 0.1 eV of the edge.", "Coordinates of k are in the reciprocal axes of the conventional cell.", "The remaining notes are on the crystal's structure and ground state.", "The gap in r²SCAN is typically 20 to 30% too narrow, by our tests."], "structure": {"cell": {"a": 19.101, "c": 6.055}, "sites": [["Na", "18c", 0.0222, 0.2394, 0], ["Ca", "9b", 0.2489, 0.7511, 0.1278], ["P", "3a", 0, 0, 0.8534], ["P", "9b", 0.1608, 0.8392, 0.4354], ["S", "3a", 0, 0, 0.5092], ["S", "9b", 0.0995, 0.9005, 0.3703], ["S", "9b", 0.1722, 0.8278, 0.7689], ["S", "9b", 0.2738, 0.7262, 0.6126], ["S", "18c", 0.0995, 0.3717, 0.2894]], "relaxed_in": "r²SCAN", "starting_structure": "a guess, made by putting other elements into another crystal's structure, and relaxing or resizing it with learned potentials"}, "values": {"electron_mass_mₑ": 2.0, "electron_masses_by_direction_mₑ": {"in the ab plane": 8.0, "along c": 0.78}, "electron_density_of_states_mass_mₑ": 2.4, "effective_density_of_conduction_states_at_300_K_per_cm3": 9.3e+19, "conduction_bottom_at": "zone-boundary point k = (0, 1, 0.5)", "distance_to_the_next_conduction_band_eV": 0.37, "hole_mass_mₑ": 1.7, "hole_masses_by_direction_mₑ": {"in the ab plane": 13, "along c": 0.62}, "hole_density_of_states_mass_mₑ": 4.7, "effective_density_of_valence_states_at_300_K_per_cm3": 2.6e+20, "valence_top_at": "zone-boundary point k = (0, 1, 0.5)", "distance_to_the_next_valence_band_eV": 0.0}, "ground_state": {"method": "r²SCAN", "program": "dft", "energy_above_hull_meV_per_atom": 0, "magnetic_order": "none"}, "notes_on_the_results": {"notes": ["Two bands meet at the valence top, to within 5 meV."]}, "run_times": {"this_property": ["r²SCAN single point with band energies, 5 runs (29 atoms, 16 k-points): from 18 s (bands at 19 k-points) to 2.1 min (bands at 320 k-points) on 16 vCPUs (Intel Xeon), summing to 6.4 min.", "BoltzTraP2, band interpolation and Boltzmann transport (29 atoms, 8 bands, 244 irreducible k-points): 3 s on 4 vCPUs (AMD EPYC).", "Together these used 1.7 vCPU-hours."]}}